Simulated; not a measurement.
{"formula": "RaCuSF", "space_group": "P4/nmm", "property": "effective masses", "method": {"name": "r²SCAN without spin–orbit coupling or phonons, as the bare bands' conductivity masses, averaged over each edge's carriers at 300 K", "program": "The DFT code and BoltzTraP2 26.3.1", "known_error": "In our tests against HSE06 with spin–orbit coupling, r²SCAN's mean masses were 8% off for the electrons of 12 semiconductors and 13% off for the holes of nine, which were mostly too light."}, "notes": ["A carrier's mass is the harmonic mean over directions.", "The distance to the next band is the least at one k-point, among the states within 0.1 eV of the edge.", "Spin–orbit coupling on its heavy atoms can change the masses markedly.", "Spin–orbit coupling splits a degenerate valence top, and can make the holes' density-of-states mass lighter.", "Values are capped at 50 mₑ. A heavier mass is only rough, and the interpolation's noise can make it far too light.", "The remaining notes are on the crystal's structure and ground state.", "Nearly all the compounds of Ra from which the hull is built are copies of like elements' compounds, so a missing competing phase is likelier than usual.", "r²SCAN puts Cu's and Ag's filled d levels too high, so such a compound's gap is typically 0.6 to 1.1 eV too narrow, and can close."], "values": {"electron_mass_mₑ": 0.46, "electron_masses_by_direction_mₑ": {"in the ab plane": 0.34, "along c": 1.3}, "electron_density_of_states_mass_mₑ": 0.58, "effective_density_of_conduction_states_at_300_K_per_cm3": 1.1e+19, "conduction_bottom_at": "Γ", "distance_to_the_next_conduction_band_eV": 0.05, "hole_mass_mₑ": 1.3, "hole_masses_by_direction_mₑ": {"in the ab plane": 0.88, "along c": "over 50"}, "hole_density_of_states_mass_mₑ": 4.4, "effective_density_of_valence_states_at_300_K_per_cm3": 2.3e+20, "valence_top_at": "Γ", "distance_to_the_next_valence_band_eV": 0.0}, "structure": {"origin_choice": 2, "cell": {"a": 4.173, "c": 9.299}, "sites": [["Ra", "2c", 0.25, 0.25, 0.3169], ["Cu", "2a", 0.75, 0.25, 0], ["S", "2c", 0.25, 0.25, 0.8646], ["F", "2b", 0.75, 0.25, 0.5]], "relaxed_in": "r²SCAN", "starting_structure": "a guess, made by putting other elements into another crystal's structure, with its cell estimated from like compounds, by learned potentials and a fit to DFT's volumes"}, "ground_state": {"method": "r²SCAN", "program": "dft", "energy_above_hull_meV_per_atom": 17, "magnetic_order": "none"}, "notes_on_the_results": {"notes": ["Holes, whose edge lies at Γ: 0.88 mₑ in the ab plane and 500 along c, with a harmonic mean of 1.31. Their density-of-states mass, with all bands and valleys, is 4.42 mₑ. Two bands meet at the edge, to within 5 meV."]}, "run_times": {"this_property": ["r²SCAN single point with band energies, 3 runs (8 atoms, 64 k-points): from 8 s (bands at 1 k-point) to 21 s (bands at 102 k-points) on 4 vCPUs (Intel Xeon), summing to 40 s.", "r²SCAN single point with band energies, 4 runs (8 atoms, 64 k-points): from 6 s (bands at 215 k-points) to 12 s (bands at 320 k-points) on 16 vCPUs, summing to 36 s.", "BoltzTraP2, band interpolation and Boltzmann transport (8 atoms, 5 bands, 561 irreducible k-points): 21 s on 4 vCPUs (AMD EPYC).", "Together these used 14 vCPU-minutes."]}}